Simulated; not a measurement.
{"property": "nucleation of a metal on a surface: a small cluster, flat against heaped", "metal": "In", "atoms": 5, "substrate": "bare Ge(100), with buckled dimers (p(2×2))", "series": ["In clusters on bare Ge(100), with buckled dimers (p(2×2)), by the number of atoms", "Clusters of 5 atoms on bare Ge(100), with buckled dimers (p(2×2)), by the metal", "Clusters of 5 In atoms, by the substrate"], "slab": "The slab was cut from the bulk crystal, with 7 atomic layers and an H-capped back. The lowest 2 layers and their H are held. Its cell has 72 atoms. The p(2×2) buckling stands in for the real face's closely related c(4×2).", "method": "Plane-wave PAW DFT, with a dipole correction, a 2×2 k-mesh shifted off Γ and 0.03 eV of Gaussian smearing, from which the energies are extrapolated to none. r²SCAN+rVV10 (cutoff 510 eV) chose the structures. PBEsol (510 eV) and rev-vdW-DF2 (510 eV) relaxed those again wherever they give a value, with no wider search. All are on r²SCAN+rVV10's lattice. In the DFT code each final energy had a search for lower electronic states with collinear spins, which doesn't try every magnetic order. There is no spin–orbit, zero-point or thermal term, and no vibrations were calculated. The free atom is in each method's lowest state, which needn't be the real atom's.", "search": "The learned potentials PET-MAD-S v1.6.0 and PET-OMat-S v1.0.0 (with D3) and a third one relaxed 530 random, grown and altered starts, and any that split or came within 4.3 Å of its periodic image was dropped. r²SCAN+rVV10 at 450 eV on a 1×1 k-mesh shifted off Γ began to relax 22 of their low structures, and went on with 4, of which 2 had the full settings. A potential also chose some of the relaxations' steps, but every structure here ends on DFT's own forces (at most 0.06 eV/Å, or 0.08 in the other relaxed methods). In rev-vdW-DF2 the lone adatom is a lower one, at another site or spin than the one that is printed, from a separate search for its diffusion in the same cell. The clusters had no such search, so that is left out of the agreement on the binding's sign.", "definitions": "A cluster is heaped if an atom sits on top of others, or stands over 1.2 Å above one and clearly further from the slab, so an upright one counts. Any other is called flat, and can be tilted, puckered or even three-dimensional. Either may be a saddle. One under which a bond of the slab has parted counts apart, as reacted. Reactions, alloying and defects weren't searched for. But for their difference, the energies are of the lower of flat and heaped, and a positive binding is a gain.", "known_errors": "This method missed our own marks against measurements. In r²SCAN+rVV10, dimers' binding on metals had a median error of 47% (0.09 eV; always guessing the measured median gives 34%), too strong in 6 of 14, with the right sign in 10 of 11 changes over 0.1 eV. Lone atoms' binding, nearly all on metals, had a median error of 26% (0.53 eV; always guessing the measured median gives 15%), too strong in 21 of 26, with the right sign in 48 of 62 changes over 0.1 eV. Whether the flat cluster of six is the lower gave the observed wetting in 50 of 59 pairs, and wrongly said 'wets' in 9 and 'does not wet' in 0, while guessing that metals alone are wetted gets 50. No nitride, silica or passivated face was among these. A search of twice the effort from another seed, on 25 random pairs of this sort, ended over 0.1 eV lower for 8 of 129 structures and as much higher for 1 (by at most 1.2 eV, or 11% of that one's binding against free atoms). It found 6 forms that the first hadn't, and missed 3. With a denser mesh (and a metal one layer thicker) or a wider sheet, the binding per atom of 12 clusters of four against free atoms moved by at most 0.09 eV (2%). Heaped less flat moved by at most 0.11 eV (10% of its mean size), but for one case whose new search missed the lowest heap, by 2.0 eV.", "doubts": ["Some of these results are doubtful; see the notes after them."], "note": "Its flat form's atoms differ in height by 1.2 Å, so that form isn't a level layer.", "energies_eV": {"heaped less flat, for the whole cluster (positive if flat is lower)": {"r²SCAN+rVV10": 0.03}, "binding per atom, against lone adatoms": {"r²SCAN+rVV10": 0.36, "PBEsol": 0.28, "rev-vdW-DF2": 0.12}, "binding of the last atom, against a lone adatom": {"r²SCAN+rVV10": 0.38, "PBEsol": 0.34, "rev-vdW-DF2": 0.17}, "binding per atom, against free atoms": {"r²SCAN+rVV10": 2.89, "PBEsol": 2.87, "rev-vdW-DF2": 2.57}, "binding against two clusters, of 3 and 2 atoms": {"r²SCAN+rVV10": 0.06, "PBEsol": 0.25, "rev-vdW-DF2": 0.22}}, "agreement_on_the_sign": {"binding per atom, against lone adatoms": "all 2 methods agree"}, "changes_of_form": ["In PBEsol the heaped cluster became flat.", "In rev-vdW-DF2 the heaped cluster became flat."], "structures_in_r²SCAN+rVV10": {"surface_cell_ang": [[11.31, 0.0], [0.0, 11.31]], "flat": {"shape": "planar", "raised_atoms": 0, "distances_between_neighbours_ang": [2.92, 2.93, 3.19, 3.22], "each_atom's_nearest_in_the_slab_ang": ["Ge 2.71, Ge 2.72, Ge 3.04", "Ge 2.72, Ge 2.82, Ge 3.10", "Ge 2.72, Ge 2.84, Ge 3.12", "Ge 2.71, Ge 2.73, Ge 3.04", "Ge 3.04, Ge 3.06"], "heights_over_the_clean_slab's_highest_atom_but_H_ang": [1.1, 1.27, 1.3, 1.1, 2.35], "largest_move_of_a_slab_atom_but_H_ang": 0.67, "bader_charge_e": 1.47, "atoms'_Hirshfeld_moments_muB": [0.0, 0.1, 0.1, 0.0, 0.2], "moment_of_the_cell_muB": 1.0, "highest_filled_and_lowest_empty_level_on_the_mesh_from_the_vacuum_eV": [-4.15, -3.98], "binding_within_the_cluster_lifted_off_and_frozen_eV": 5.04, "binding_of_that_frozen_cluster_to_the_slab_eV": 9.4, "distance_to_its_periodic_image_ang": 5.4, "atoms_from_its_middle_ang": ["In 3.51 -3.98 -0.32", "In 1.40 -1.96 -0.16", "In -1.97 1.39 -0.12", "In -3.97 3.51 -0.32", "In 1.03 1.05 0.93"], "nearest_slab_atoms_ang": ["Ge 5.82 -3.68 -1.71", "Ge -3.68 5.82 -1.70", "Ge -0.75 -2.53 -1.71", "Ge -2.54 -0.75 -1.71", "Ge 3.17 -6.33 -1.66", "Ge -6.33 3.17 -1.65", "Ge 1.99 0.22 -1.85", "Ge 0.21 2.00 -1.84", "Ge 4.07 -4.61 -3.24", "Ge -4.61 4.07 -3.24", "Ge 1.04 -1.64 -3.21", "Ge -1.64 1.04 -3.21"]}, "heaped": {"shape": "planar", "raised_atoms": 1, "distances_between_neighbours_ang": [2.87, 2.87, 2.89, 2.89], "each_atom's_nearest_in_the_slab_ang": ["Ge 2.70, Ge 2.70, Ge 3.05", "Ge 2.79, Ge 2.79, Ge 3.16", "Ge 3.54", "Ge 2.79, Ge 2.80, Ge 3.16", "Ge 2.70, Ge 2.70, Ge 3.05"], "heights_over_the_clean_slab's_highest_atom_but_H_ang": [1.15, 1.25, 2.42, 1.26, 1.15], "largest_move_of_a_slab_atom_but_H_ang": 0.62, "bader_charge_e": 1.45, "atoms'_Hirshfeld_moments_muB": [0.0, 0.1, 0.1, 0.1, 0.0], "moment_of_the_cell_muB": 1.0, "highest_filled_and_lowest_empty_level_on_the_mesh_from_the_vacuum_eV": [-3.76, -3.65], "binding_within_the_cluster_lifted_off_and_frozen_eV": 5.33, "binding_of_that_frozen_cluster_to_the_slab_eV": 9.07, "distance_to_its_periodic_image_ang": 5.0, "atoms_from_its_middle_ang": ["In 3.90 -3.90 -0.30", "In 1.87 -1.87 -0.19", "In 0.00 0.00 0.97", "In -1.87 1.87 -0.19", "In -3.90 3.90 -0.30"], "nearest_slab_atoms_ang": ["Ge 6.10 -3.41 -1.77", "Ge 3.41 -6.10 -1.77", "Ge -6.10 3.42 -1.77", "Ge -3.41 6.10 -1.77", "Ge 2.25 0.43 -1.73", "Ge -0.43 -2.25 -1.73", "Ge 0.43 2.25 -1.73", "Ge -2.25 -0.43 -1.73", "Ge 4.32 -4.32 -3.28", "Ge -4.32 4.32 -3.28", "Ge 1.31 -1.31 -3.25", "Ge -1.31 1.31 -3.25"]}}, "lone_adatom": {"binding_against_the_free_atom_eV": {"r²SCAN+rVV10": 2.53, "PBEsol": 2.58, "rev-vdW-DF2": 2.44}, "in_r²SCAN+rVV10": {"each_atom's_nearest_in_the_slab_ang": ["Ge 2.74, Ge 2.77, Ge 3.12"], "heights_over_the_clean_slab's_highest_atom_but_H_ang": [1.28], "largest_move_of_a_slab_atom_but_H_ang": 0.48, "bader_charge_e": 0.43, "atoms'_Hirshfeld_moments_muB": [0.0], "moment_of_the_cell_muB": 1.0, "highest_filled_and_lowest_empty_level_on_the_mesh_from_the_vacuum_eV": [-4.59, -4.15]}}, "free_atom's_unpaired_electrons": {"r²SCAN+rVV10": 1.0, "PBEsol": 1.0, "rev-vdW-DF2": 1.0, "HSE06+D3(BJ)": 1.0}, "clean_slab_in_r²SCAN+rVV10": {"band_edges_from_the_vacuum_on_a_2x2_mesh_through_Gamma_eV": [-4.95, -4.65]}, "other_runs": "Those of the lone adatom, the clean slab and the other references are in this pair's record of two atoms, and each smaller cluster's in its own.", "notes_on_the_results": {"doubts": ["Under the heaped cluster of 4, a slab atom over 4.5 Å away moved by 1.0 Å, so its energy may include a change of the surface itself."]}, "run_times": ["relaxations with a learned potential, and not DFT, 5 runs (77 atoms): 1 to 23 s each on one shared H100.", "search for a cluster's structures on the learned potential PET-MAD-S v1.6.0 (77 atoms): 836 s on 8 vCPUs (AMD EPYC).", "search for a cluster's structures on the learned potential PET-OMat-S v1.0.0 (77 atoms): 362 s on 8 vCPUs (AMD EPYC).", "r²SCAN+rVV10 points of a first look at a cluster, in the DFT code, 11 runs (77 atoms): 10 to 15 s each on one H100.", "r²SCAN+rVV10 points of a first look at a cluster (first steps chosen on PET-OMat-S v1.0.0, corrected to them), in the DFT code, 6 runs (77 atoms): 17 to 25 s each on one H100.", "r²SCAN+rVV10 points of a first look at a cluster (first steps chosen on PET-MAD-S v1.6.0, corrected to them), in the DFT code, 5 runs (77 atoms): 18 to 30 s each on one H100.", "r²SCAN+rVV10 points that relax a cluster, in the DFT code (77 atoms): 17 s on one H100.", "r²SCAN+rVV10 points that relax a cluster (first steps chosen on PET-OMat-S v1.0.0, corrected to them), in the DFT code (77 atoms): 24 s on one H100.", "r²SCAN+rVV10 points that relax a cluster, with the search for lower states, in the DFT code, 2 runs (77 atoms): 22 to 58 s each on one H100.", "PBEsol points that relax a cluster, with the search for lower states, in the DFT code, 2 runs (77 atoms): 19 to 24 s each on one H100.", "rev-vdW-DF2 points that relax a cluster, with the search for lower states, in the DFT code, 2 runs (77 atoms): 19 to 26 s each on one H100.", "r²SCAN+rVV10 single points of a cluster lifted off its slab, with the search for lower states, in the DFT code, 2 runs (5 atoms): 18 to 28 s each on one H100."]}